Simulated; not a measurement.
{"title": "H dissolved in TiSi₂, between its sites and at its vacancies", "series": ["H in silicides, at vacancies", "H in silicides, between the sites", "Light impurities in TiSi₂, at Si vacancies", "Light impurities in TiSi₂, at Ti vacancies", "Light impurities in TiSi₂, between the sites"], "method": "Plane-wave PAW DFT in VASP 6.6.1, in a neutral periodic cell of the ideal crystal, of fixed size, with no spin–orbit coupling. The supercells have no spin, though PBEsol tested the guest's main structures for a moment. The learned potentials PET-OMat-S 1.0 and PET-MAD-S 1.6 proposed structures and shaped the optimiser's steps, and give none of the values. r²SCAN relaxed them with quicker settings: a coarse 2×2×2 k-mesh, a smearing of 0.2 eV, a cutoff of 400 eV, and softer PAW datasets, some with fewer semicore shells. Those also gave the guest's force constants, by central differences with the host held still. Its final energies are single points at 500 eV, with the recommended or harder datasets, on a 5×5×5 mesh in the coarse mesh's density (Harris's energy), extrapolated from a smearing of 0.1 eV to none. For those each structure was given any symmetry that it had within 0.1 Å, and stretched to those datasets' lattice, which was relaxed at 800 eV. r²SCAN+rVV10, PBEsol and RPBE gave single points at those structures on the coarse mesh, stretched to each one's own lattice (for r²SCAN+rVV10 only to first order, by the pressure), and take r²SCAN's correction for the mesh and its force constants. Each relaxed its own gases and elements.", "search": "Each potential relaxed the guest from starts all over the crystal and within 2.8 Å of each vacancy, and shook the lowest forms. Forms with a neighbour of another element in the vacancy, and the guest at that neighbour's site, were also sought. r²SCAN screened the unlike low ones by single points, and relaxed the likeliest. A lower form can be missed, and the guest meets no other defect or guest. Twenty random cases were searched again, harder and from another seed but with the same potentials. They gave no lower interstitial, and one trap that was 0.04 eV lower. ", "definitions": "A solution energy is that of putting one guest atom in the crystal, in the lowest form found, and is positive where that costs energy. It's static unless it has the zero-point energies, of the guest and the gas alone. At a vacancy the guest may take the empty site or lie beside it, and the removed atom joins its own pure element (diamond-cubic Si; hexagonal close-packed Ti), so those energies are lower in a crystal that is poor in that element, and the sites are not for one equilibrium. A binding energy is that gained when an interstitial guest meets a vacancy that is already there. A solubility is the guests per host atom in equilibrium with 1 bar of each named gas, for an ideal gas and guests that don't meet. Above about −2 it only says how far the guest's activity must fall for the solution to be dilute, and any compound that the guest forms with the host would cap it. Values at a temperature count the guest's own harmonic vibrations and its equivalent places, but not the host's vibrations, expansion, melting or changes of phase, which can be worth a decade or two. A relaxation volume is the defect's swelling of the crystal at a fixed shape: the rise in the cell's pressure times its volume, over the bulk modulus for an even scaling of the perfect crystal. A free crystal's can differ much where the crystal is anisotropic or its atoms shift under pressure, and a small one even in sign. The strain energy is roughly what the even swelling would release, and hasn't been taken off.", "known_errors": "We found no sound measurement for this sort of guest and host, so these values are unchecked. In tests, a still finer mesh moved solution and binding energies by up to 0.07 eV (6%) in eight cases, harder datasets at 600 eV by up to 0.04 eV (1%) in six, and a self-consistent density moved five solution energies by up to 0.03 eV (1%). Seventeen metals' vacancies were within 3% of a second program's. The fine mesh's own correction can be 0.6 eV (20 to 60%), so the other methods, which borrow it, aren't wholly independent. The cell's size wasn't tested. Relaxation volumes come from the coarse mesh, and were up to 12% off for five interstitials, and probably about 20% for copper's vacancy, though one doubtful test gave 50%.", "host": {"name": "TiSi₂", "structure": "the C54 phase", "space_group": "Fddd (70)", "r²SCAN lattice constants, Å": [4.783, 8.236, 8.526], "r²SCAN bulk modulus, under a uniform stretch with no relaxation, GPa": 151, "supercell": "96 sites, about 12 Å or more from their images", "formation energy, eV per atom": {"r²SCAN": -0.52, "r²SCAN+rVV10": -0.55, "PBEsol": -0.67, "RPBE": -0.52}, "r²SCAN mean Bader charges, e": {"Ti": 1.23, "Si": -0.62}}, "forms": {"as an interstitial": {"solution energy, eV": {"from H₂ gas": {"static": {"r²SCAN": 0.54, "r²SCAN+rVV10": 0.51, "PBEsol": 0.32, "RPBE": 0.66}, "with zero-point energies": {"r²SCAN": 0.61, "r²SCAN+rVV10": 0.58, "PBEsol": 0.4, "RPBE": 0.74}}}, "agreement": "r²SCAN, r²SCAN+rVV10, PBEsol and RPBE put the static solution energy from H₂ gas from 0.32 to 0.66 eV, a spread of 63% of r²SCAN's value.", "log₁₀ of the solubility in this form": {"under H₂": {"100 °C": {"r²SCAN": -10.9, "r²SCAN+rVV10": -10.4, "PBEsol": -8.0, "RPBE": -12.6}, "400 °C": {"r²SCAN": -7.5, "r²SCAN+rVV10": -7.2, "PBEsol": -5.9, "RPBE": -8.4}, "800 °C": {"r²SCAN": -5.9, "r²SCAN+rVV10": -5.7, "PBEsol": -4.9, "RPBE": -6.5}}}, "r²SCAN's lowest form": {"form": "The guest lies 1.62 Å from the nearest site, which is one of Si.", "guest's nearest atoms' distances, Å": {"Si": [1.79, 1.82], "Ti": [1.83, 1.85]}, "guest's Bader charge, e": -0.68, "guest's Bader volume, Å³": 4.4, "quanta of the guest's vibrations, meV": [101, 130, 181], "relaxation volume, Å³": 2.0, "strain energy of the fixed cell, eV": 0.0, "atoms around the guest (x y z from it, Å)": "Si -0.18 1.41 -1.08; Si 1.11 -0.89 1.13; Ti -1.37 0.54 1.09; Ti -0.17 -1.54 -1.02; Si 1.05 1.92 1.14; Si 2.26 -0.20 -1.05; Si -2.60 -0.20 -1.03; Si -1.38 -2.27 1.11; Si -0.16 -0.20 3.22; Ti 1.02 0.53 -3.15"}, "other low forms": [{"static energy over that form, eV": {"r²SCAN": 0.08, "r²SCAN+rVV10": 0.08, "PBEsol": 0.11, "RPBE": 0.09}, "in r²SCAN": {"form": "The guest lies 1.5 Å from the nearest site, which is one of Si.", "guest's nearest atoms' distances, Å": {"Si": [1.73, 1.82], "Ti": [1.82, 1.82]}, "guest's Bader charge, e": -0.73, "guest's Bader volume, Å³": 4.7, "quanta of the guest's vibrations, meV": [91, 137, 195], "relaxation volume, Å³": 2.3, "strain energy of the fixed cell, eV": 0.0, "atoms around the guest (x y z from it, Å)": "Si 0.85 -1.44 -0.43; Ti -0.41 -0.51 1.70; Ti 0.79 1.59 -0.40; Si -1.77 0.23 -0.39; Si -0.43 0.84 -2.52; Si 1.99 0.85 1.74; Si -0.42 2.30 1.74; Ti -1.61 -2.56 -0.40; Si -0.43 -1.83 -2.54; Si 3.17 0.21 -0.40; Si 1.99 -1.83 1.75; Ti 1.97 -0.51 -2.53; Si -1.62 2.90 -0.40; Si -2.83 0.86 1.75"}}]}, "at the Si vacancy": {"lone vacancy's formation energy, eV": {"r²SCAN": 2.46, "r²SCAN+rVV10": 2.6, "PBEsol": 2.92, "RPBE": 2.37}, "solution energy, with the making of the vacancy, eV": {"from H₂ gas": {"static": {"r²SCAN": 2.24, "r²SCAN+rVV10": 2.33, "PBEsol": 2.51, "RPBE": 2.32}, "with zero-point energies": {"r²SCAN": 2.28, "r²SCAN+rVV10": 2.36, "PBEsol": 2.55, "RPBE": 2.36}}}, "binding energy, eV": {"static": {"r²SCAN": 0.76, "r²SCAN+rVV10": 0.78, "PBEsol": 0.73, "RPBE": 0.72}, "with zero-point energies": {"r²SCAN": 0.8, "r²SCAN+rVV10": 0.81, "PBEsol": 0.77, "RPBE": 0.75}}, "agreement": "r²SCAN, r²SCAN+rVV10, PBEsol and RPBE put the static binding energy from 0.72 to 0.78 eV, a spread of 8% of r²SCAN's value.", "log₁₀ of the vacancies per host atom that would trap half of the guests": {"100 °C": {"r²SCAN": -10.9, "r²SCAN+rVV10": -11.1, "PBEsol": -10.6, "RPBE": -10.3}, "400 °C": {"r²SCAN": -6.1, "r²SCAN+rVV10": -6.2, "PBEsol": -6.0, "RPBE": -5.8}, "800 °C": {"r²SCAN": -3.9, "r²SCAN+rVV10": -4.0, "PBEsol": -3.8, "RPBE": -3.7}}, "in r²SCAN": {"form": "The guest lies 1.22 Å from the nearest site, which is one of Si. Site with no atom of its own within 0.7 Å: Si (1.2 Å from the guest).", "guest's nearest atoms' distances, Å": {"Si": [1.87], "Ti": [1.88, 1.89]}, "guest's Bader charge, e": -0.55, "guest's Bader volume, Å³": 6.1, "quanta of the guest's vibrations, meV": [71, 115, 158], "relaxation volume, Å³": 0.4, "strain energy of the fixed cell, eV": 0.0, "atoms around the guest (x y z from it, Å)": "Si 1.20 -1.39 -0.35; Ti 0.04 -0.61 1.78; Ti 1.22 1.40 -0.33; Si 0.03 0.70 -2.50; Si 0.00 2.13 1.78; Si -1.17 2.72 -0.34; Ti -1.17 -2.74 -0.34; Si -2.38 0.69 1.81; Si 2.43 0.70 1.80; Si -0.01 -1.92 -2.45; Ti -2.36 -0.62 -2.48"}}, "at the Ti vacancy": {"lone vacancy's formation energy, eV": {"r²SCAN": 4.17, "r²SCAN+rVV10": 4.26, "PBEsol": 4.15, "RPBE": 3.83}, "solution energy, with the making of the vacancy, eV": {"from H₂ gas": {"static": {"r²SCAN": 4.46, "r²SCAN+rVV10": 4.51, "PBEsol": 4.26, "RPBE": 4.25}, "with zero-point energies": {"r²SCAN": 4.5, "r²SCAN+rVV10": 4.55, "PBEsol": 4.3, "RPBE": 4.29}}}, "binding energy, eV": {"static": {"r²SCAN": 0.25, "r²SCAN+rVV10": 0.25, "PBEsol": 0.22, "RPBE": 0.25}, "with zero-point energies": {"r²SCAN": 0.29, "r²SCAN+rVV10": 0.29, "PBEsol": 0.25, "RPBE": 0.28}}, "agreement": "r²SCAN, r²SCAN+rVV10, PBEsol and RPBE put the static binding energy from 0.22 to 0.25 eV, a spread of 12% of r²SCAN's value.", "log₁₀ of the vacancies per host atom that would trap half of the guests": {"100 °C": {"r²SCAN": -4.4, "r²SCAN+rVV10": -4.4, "PBEsol": -3.9, "RPBE": -4.4}, "400 °C": {"r²SCAN": -2.7, "r²SCAN+rVV10": -2.7, "PBEsol": -2.4, "RPBE": -2.6}, "800 °C": {"r²SCAN": -1.9, "r²SCAN+rVV10": -1.9, "PBEsol": -1.7, "RPBE": -1.8}}, "in r²SCAN": {"form": "The guest lies 1.54 Å from the nearest site, which is one of Si. Site with no atom of its own within 0.7 Å: Ti (1.7 Å from the guest).", "guest's nearest atoms' distances, Å": {"Si": [1.71, 1.94], "Ti": [1.85]}, "guest's Bader charge, e": -0.56, "guest's Bader volume, Å³": 5.4, "quanta of the guest's vibrations, meV": [59, 127, 156], "relaxation volume, Å³": -1.4, "strain energy of the fixed cell, eV": 0.0, "atoms around the guest (x y z from it, Å)": "Si -0.02 1.50 -0.82; Ti 1.14 0.62 1.31; Si -1.18 -0.86 1.29; Si 2.44 -0.12 -0.77; Si -2.47 -0.14 -0.83; Si -1.24 1.99 1.37; Si 1.10 -2.16 1.29; Si 1.09 -0.80 -2.85; Ti -1.23 0.64 -2.95; Si -0.05 -0.14 3.45"}}}, "run_times": ["a perfect crystal, relaxed in r²SCAN in VASP, 4 runs (2 to 6 atoms): 74 to 2,178 s each on 32 vCPUs (AMD EPYC, Intel Xeon).", "a perfect crystal, relaxed in PBEsol in VASP, 3 runs (2 to 6 atoms): 35 to 829 s each on 32 vCPUs (AMD EPYC).", "a perfect crystal, relaxed in RPBE in VASP, 3 runs (2 to 6 atoms): 33 to 1,400 s each on 32 vCPUs (AMD EPYC, Intel Xeon).", "a perfect crystal, relaxed in r²SCAN+rVV10 in VASP, 3 runs (2 to 6 atoms): 77 to 1,338 s each on 32 vCPUs (AMD EPYC).", "a reference gas, relaxed in r²SCAN in VASP, with its vibrations (2 atoms): 197 s on 16 vCPUs (AMD EPYC).", "a reference gas, relaxed in PBEsol in VASP, with its vibrations (2 atoms): 195 s on 16 vCPUs (AMD EPYC).", "a reference gas, relaxed in RPBE in VASP, with its vibrations (2 atoms): 90 s on 16 vCPUs (AMD EPYC).", "a reference gas, relaxed in r²SCAN+rVV10 in VASP, with its vibrations (2 atoms): 550 s on 16 vCPUs (AMD EPYC).", "single points in r²SCAN and r²SCAN+rVV10 in VASP, with Bader charges by critic2, and r²SCAN's levels on the fine mesh, 11 runs (95 to 97 atoms): 1,942 to 6,160 s each on 32 vCPUs (AMD EPYC, Intel Xeon).", "a PBEsol single point in VASP, on the coarse mesh, 11 runs (95 to 97 atoms): 363 to 635 s each on 16 vCPUs (AMD EPYC, Intel Xeon).", "a RPBE single point in VASP, on the coarse mesh, 11 runs (95 to 97 atoms): 386 to 579 s each on 16 vCPUs (AMD EPYC, Intel Xeon).", "a search for forms and paths with the learned potential PET-OMat-S 1.0, which only proposes structures (97 atoms): 533 s on 8 vCPUs (AMD EPYC).", "a search for forms and paths with the learned potential PET-MAD-S 1.6, which only proposes structures (97 atoms): 786 s on 8 vCPUs (AMD EPYC).", "the choice of the next runs, with any further paths from the learned potential PET-OMat-S 1.0, 7 runs: 1 to 4 s each on 4 vCPUs (AMD EPYC, Intel Xeon).", "a r²SCAN single point in VASP, to screen a proposed structure, 48 runs (95 to 97 atoms): 267 to 897 s each on 16 vCPUs (AMD EPYC, Intel Xeon).", "a r²SCAN relaxation in VASP, with the guest's force constants, 9 runs (96 to 97 atoms): 861 to 2,642 s each on 32 vCPUs (AMD EPYC).", "a r²SCAN search for a saddle in VASP, with the guest's force constants and a descent to its ends, 6 runs (97 atoms): 1,052 to 1,994 s each on 32 vCPUs (AMD EPYC).", "a r²SCAN search for a saddle in VASP, from an elastic band, with the guest's force constants and a descent to its ends (97 atoms): 3,412 s on 32 vCPUs (AMD EPYC).", "PBEsol single points in VASP, with and without spin, 4 runs (96 to 97 atoms): 671 to 1,539 s each on 16 vCPUs (AMD EPYC, Intel Xeon).", "a search for single sites' forms with the learned potential PET-MAD-S 1.6, which only proposes structures, 2 runs (95 atoms): 234 to 394 s each on 4 vCPUs (AMD EPYC).", "a search for single sites' forms with the learned potential PET-OMat-S 1.0, which only proposes structures, 2 runs (95 atoms): 161 to 222 s each on 4 vCPUs (AMD EPYC).", "a r²SCAN relaxation in VASP, 2 runs (95 atoms): 651 to 795 s each on 32 vCPUs (AMD EPYC).", "a search for the guest's forms at a vacancy with the learned potential PET-OMat-S 1.0, which only proposes structures, 4 runs (96 atoms): 85 to 273 s each on 8 vCPUs (AMD EPYC, Intel Xeon).", "a search for the guest's forms at a vacancy with the learned potential PET-MAD-S 1.6, which only proposes structures, 2 runs (96 atoms): 146 to 153 s each on 8 vCPUs (Intel Xeon)."]}